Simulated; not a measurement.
{"reaction": "Mo(CH2CHCH2)4 + Zn(C2H5)2 → Mo(CH2CHCH2)3(C2H5) + Zn(CH2CHCH2)(C2H5)", "what": "Exchange of ligands in the gas: CH2CHCH2 on Mo changes places with C2H5 on the Zn of Zn(C2H5)2.", "abbreviations": {"CH2CHCH2": "allyl"}, "about": "One reaction of two uncharged molecules in the gas. The first is a precursor for atomic layer or chemical vapour deposition, a fragment of one or the product of its earlier exchanges, and the other a co-reactant, etchant, by-product or radical that it may meet. Such reactions run where doses overlap, and are only analogues of those on a surface. The reaction was listed by rule, so the same pair may react faster in another way, and its molecules may never have been made. Each is taken as a monomer, though some, such as BH3 and many of Al's, dimerise. Formulas show which atoms are joined, and no multiple bonds.", "method": {"program": "PySCF 2.15.1, in Gaussian basis sets with density fitting. Elements beyond Kr have scalar-relativistic core potentials, and lighter ones no relativity.", "search": "The learned potential OrbMol-v2 searched each molecule's shapes, conformers and spins. It sought the path from random guesses with the bonds half made, and by drawing the free molecules together, and followed each saddle down on both sides. Isomers of one complex are taken to interconvert freely.", "structures": "The lowest few forms of each molecule and the lowest path's saddles were relaxed in ωB97X-D3(BJ), in def2-TZVP with def2-SVP on C and H. So were that path's intermediates, and the reactants' complex and the deepest one where the potential binds them by over 34 kJ/mol, in one whole spin. That functional also gave the harmonic vibrations (by finite differences), the dipoles, the Mayer bond orders and the Hirshfeld charges, whose free atoms are spherical, spin-restricted Hartree–Fock ones.", "energies": "Single points on those structures in def2-TZVPD, with no counterpoise correction. ωB97M-V is the main method, and each molecule has the spin that is lowest in it. Open shells are unrestricted, and so is a singlet saddle, pair's complex or molecule with a partly filled d shell, where ωB97X-D3(BJ) finds that lower. Those states were tested for stability only in that functional, from which the others start. The d⁰ molecules of Cr, Ru and Os were tested too, unless a doubt says otherwise, but are taken as open shells only where all four functionals prefer that by 8 kJ/mol or more, since exact exchange favours it. Other singlet molecules are restricted and untested. r²SCAN has no exact exchange, and usually puts barriers too low. Spin–orbit coupling is left out, but for the levels of free O, OH and halogen atoms, which are from separate first-order PBE0 runs in our DFT code.", "thermal_terms": "Ideal gases at 1 bar, of rigid rotors with unscaled harmonic vibrations, each in one conformer. The entropy of modes under about 100 cm⁻¹ is damped by Grimme's formula. All the methods share these terms."}, "known_errors": ["Against measurements on small molecules, ωB97M-V missed three of our five marks. Its reaction enthalpies are off by 7 kJ/mol on average (8%) in 27 cases with no transition metal, which passed, and by 20 (24%) in 14 with one, which missed. Its 16 rates of abstraction are off threefold on average, which passed. Its 12 other rates are off twentyfold, and their changes between like cases by 106%, which missed. The worst are its only two of transition metals: Ti(NMe2)4 with NH3 is ten million times too slow, for no known reason, and Fe(CO)4 with H2, which changes spin, 20,000 times too fast. Its 20 activation energies are off by 7 kJ/mol (42%), which missed. In that order CCSD(T), which lacks that Ti case, is off by 6%, 16%, elevenfold, eightfold and 21%. Four more cases have no calculated rate. Nearly all the rates are of silanes and germanes, and none is of Mo, W, Ru, Rh or Ir, nor of an exchange between centres, a silylation, an addition to an oxo or a transfer of O.", "In 47 random cases with a rate, most of them small, a separate search from other random starts gave one over ten times higher in 1 (2%), by 300,000 times, and over ten times lower in 2.", "DFT refines only the potential's lowest saddle for a stage, unless that fails. "], "molecules": {"Mo(CH2CHCH2)4": {"spin": "singlet", "reacting_bonds": ["Mo–C 2.29 Å, order 0.52; summed over that group's 3 donor atoms, 1.93"], "charges_e": ["Mo +0.48"], "dipole_D": 0.01, "symmetry_number": 4}, "Zn(C2H5)2": {"spin": "singlet", "reacting_bonds": ["Zn–C 1.96 Å, order 0.97"], "charges_e": ["Zn +0.48"], "dipole_D": 0.13, "symmetry_number": 2}, "Mo(CH2CHCH2)3(C2H5)": {"spin": "singlet", "reacting_bonds": ["Mo–C 2.15 Å, order 0.99"], "charges_e": ["Mo +0.48"], "dipole_D": 1.26, "symmetry_number": 1}, "Zn(CH2CHCH2)(C2H5)": {"spin": "singlet", "reacting_bonds": ["Zn–C 1.96 Å, order 0.91; summed over that group's 3 donor atoms, 1.02"], "charges_e": ["Zn +0.49"], "dipole_D": 0.84, "symmetry_number": 1}}, "reaction_enthalpy_at_298_K_kJ_mol": {"ωB97M-V": 45.7, "PW6B95-D3(BJ)": 48.3, "PBE0-D3(BJ)": 44.4, "r²SCAN-D4": 42.7, "range": "5.6 kJ/mol, 12% of their mean size", "signs": "agree"}, "of_which_zero_point_kJ_mol": -6.1, "reaction_entropy_at_298_K_J_mol_K": 29.9, "ωB97M-V_reaction_free_energy_at_1_bar_kJ_mol": {"100 °C": 34.8, "200 °C": 32.1, "300 °C": 29.5, "400 °C": 26.9}, "paths": [{"whole_spin": "singlet", "tries": 330, "path": "The lowest found, which DFT didn't confirm whole, so it has no rate. A lower one may exist.", "stages": [{"no_saddle_in_DFT": "The potential has one between the reactants' complex and the products' complex. DFT converged no saddle from it.", "electronic_energy_of_the_potentials_saddle_over_the_free_reactants_kJ_mol": {"ωB97M-V": 112.2, "PW6B95-D3(BJ)": 98.4, "PBE0-D3(BJ)": 117.6, "r²SCAN-D4": 112.4, "range": "19.2 kJ/mol, 17% of their mean size", "signs": "agree"}}], "lowest_complexes_found": [{"what": "the reactants' complex", "enthalpy_over_the_free_reactants_at_298_K_kJ_mol": {"ωB97M-V": -23.8, "PW6B95-D3(BJ)": -23.3, "PBE0-D3(BJ)": -22.8, "r²SCAN-D4": -24.2, "range": "1.4 kJ/mol, 6% of their mean size", "signs": "agree"}, "entropy_at_298_K_J_mol_K": -165.9, "parting": ["Mo–C 2.28 Å, order 0.49; summed over that group's 3 donor atoms, 1.84", "Zn–C 1.96 Å, order 0.96"], "forming": ["Mo–C 5.18 Å, order 0.00", "Zn–C 2.82 Å, order 0.06; summed over that group's 3 donor atoms, 0.15"], "charge_on_the_first_reactants_atoms_e": 0.06}]}], "doubts": ["Some of these results are doubtful; see the notes after them."], "notes_on_the_results": {"doubts": ["On the potential the singlet saddle's descent towards the reactants stops in a strained form, about 123 kJ/mol over them. The way between the two wasn't sought, so the barrier may be higher.", "On the potential the singlet saddle's descent towards the products stops in a strained form, about 80 kJ/mol over them. The way between the two wasn't sought, so the barrier may be higher."]}, "run_times": ["search over shapes, conformers and spins, with the learned potential OrbMol-v2, 2 runs (32 to 33 atoms): 248 to 432 s each on 16 vCPUs (AMD EPYC).", "ωB97X-D3(BJ) relaxations and vibrations, and single points in four functionals, in PySCF, 2 runs (32 to 33 atoms): 3,385 to 3,839 s each on 16 vCPUs (AMD EPYC).", "search over shapes, conformers and spins, with the learned potential OrbMol-v2, 2 runs (15 to 16 atoms): 30 to 45 s each on 4 vCPUs (AMD EPYC, Intel Xeon).", "ωB97X-D3(BJ) relaxations and vibrations, and single points in four functionals, in PySCF, 2 runs (15 to 16 atoms): 303 to 542 s each on 8 vCPUs (AMD EPYC).", "search for a reaction's path, with the learned potential OrbMol-v2 (48 atoms): 2,982 s on 16 vCPUs (Intel Xeon).", "ωB97X-D3(BJ) saddle search and vibrations, and single points in four functionals, in PySCF (48 atoms): 32,254 s on 32 vCPUs (AMD EPYC).", "ωB97X-D3(BJ) relaxation of a complex, its vibrations, and single points in four functionals, in PySCF (48 atoms): 15,233 s on 32 vCPUs (AMD EPYC).", "search for a reaction's path, with the learned potential OrbMol-v2 (48 atoms): 11,142 s on 32 vCPUs (AMD EPYC)."]}